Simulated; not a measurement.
{"formula": "Ca3YAs3", "space_group": "P2_13", "property": "elastic stiffness", "method": {"name": "r²SCAN, from the stresses under strains of about 1% with the atoms relaxed, at 0 K", "program": "dft", "known_error": "In our tests of r²SCAN on semiconductors and insulators without moments, the bulk modulus was typically 6% from the measured one (167 crystals), and the shear modulus 4%, mostly too high (57)."}, "notes": ["The constants are the independent ones, in Voigt's notation.", "The first three moduli are a polycrystal's, as Hill's means of Reuss's and Voigt's bounds, and they give the sound speeds and the Debye temperature. The hydrostatic bulk modulus is a single crystal's, in the limit of zero pressure. The minimum conductivity is Cahill's estimate of what vibrations alone would carry in the same solid fully disordered, at high temperature, and isn't the crystal's.", "An elastically stable crystal can still have unstable vibrations.", "The remaining notes are on the crystal's structure and ground state.", "The gap in r²SCAN is typically 20 to 30% too narrow, by our tests."], "structure": {"cell": {"a": 8.872}, "sites": [["Ca", "4a", 0.0667, 0.0667, 0.0667], ["Ca", "4a", 0.5707, 0.5707, 0.5707], ["Ca", "4a", 0.8141, 0.8141, 0.8141], ["Y", "4a", 0.3152, 0.3152, 0.3152], ["As", "12b", 0.0058, 0.2495, 0.38]], "relaxed_in": "r²SCAN", "starting_structure": "a guess, made by putting other elements into another crystal's structure, and relaxing or resizing it with learned potentials"}, "values": {"bulk_modulus_GPa": 54.6, "shear_modulus_GPa": 34.6, "young_modulus_GPa": 85.8, "poisson_ratio": 0.24, "elastically_stable": true, "elastic_constants_GPa": {"C11": 116, "C12": 23.9, "C44": 28.6}, "density_g_per_cm3": 4.13, "hydrostatic_bulk_modulus_GPa": 54.6, "bulk_modulus_bounds_GPa": [54.6, 54.6], "shear_modulus_bounds_GPa": [33.7, 35.6], "universal_anisotropy_index": 0.28, "bulk_over_shear_modulus": 1.58, "young_moduli_along_x_y_z_GPa": [108, 108, 108], "linear_compressibilities_along_x_y_z_per_TPa": [6.1, 6.1, 6.1], "longitudinal_sound_speed_km_per_s": 4.94, "transverse_sound_speed_km_per_s": 2.9, "mean_sound_speed_km_per_s": 3.21, "debye_temperature_K": 327, "minimum_lattice_thermal_conductivity_W_per_m_K": 0.7}, "ground_state": {"method": "r²SCAN", "program": "dft", "energy_above_hull_meV_per_atom": 4, "magnetic_order": "none"}, "run_times": {"this_property": ["r²SCAN relaxation in a fixed cell for the elastic constants, 3 runs (28 atoms, 32 k-points): from 10 s (1 step) to 63 s (4 steps) on 16 vCPUs (AMD EPYC), summing to 2.1 min."]}}